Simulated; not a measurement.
{"material": "Pm-3m TiTc(110) on F-43m GaSb(110)", "family": "metals on semiconductors and insulators", "design": {"substrate": "GaSb", "film": "TiTc", "fit": 1}, "method": "One abrupt interface between two stoichiometric slabs in vacuum, at 0 K, with the film strained to the substrate. Indices are on the axes of each space group's standard setting. Each crystal was relaxed beforehand in r²SCAN+rVV10 in VASP. The learned potential PET-MAD ranked its faces and endings, and with D3 chose the arrangement, and but for magnetic metals and some other magnets set the film's thinning and inner displacements and each slab's far face, which DFT holds as they are. r²SCAN+rVV10 in our DFT code (PAW, 480 eV, dipole correction) relaxed up to 6 Å on each side of the interface, and the same atoms of each slab alone, for up to three pairs of endings. The values are those of the pair with the highest work of separation less the cost of its two cuts, which is the potential's less what the bare slabs gain in DFT. Band edges are those of the unstrained bulk crystals in HSE06, plus any spin–orbit shift from r²SCAN in VASP, lined up by the atoms' potentials in each slab's middle, and followed to the interface along any field there.", "check_against_measurements": {"summary": "The barriers were compared with published measurements on 249 pairs, whatever face was measured and with a pair's two barriers related by its measured gap, and were 0.45 eV off for electrons and 0.53 for holes (root mean square), with the largest misses on wide gaps. Their differences between two substrates under one metal beat predicting none, though for electrons only narrowly without the gaps of over 5 eV, but those between two metals on one substrate didn't: they were 0.44 eV off against 0.38, though 70% of those measured at 0.2 eV or more had the right sign. The works were compared with those of 62 pairs, mostly from liquid drops on ceramics or glass and then raised by 28% (the median by which the solid metals' calculated surface energies exceed their liquids' measured surface tensions), and were 0.76 J/m² too high on average, most of all on nitrides, SiC and diamond, and their differences were worse than predicting none (1.04 against 0.54 J/m²). The dipole is unchecked. Where two metals' barriers were calculated to differ by 0.65 eV or more, the measured difference was typically a third of that, so a ranking of metals is the calculation's, and may not hold in real contacts. The 25 electron barriers that were calculated at 0.6 eV or less, with 1.5 eV or more for holes, were 0.5 eV too low on average. About a fifth of the library was added after this comparison: most of its magnets, ordered alloys and semimetals, every crystal of over 24 atoms, and those with Pr, Nd or a noble gas. Eleven electron barriers with those metals, seven of them Cr's, were then 0.77 eV off, or 0.43 without Cr on BN, which was 2.2 eV too low. Three more were stopped unfinished.", "properties": {"electron barrier": {"bar": "missed, with an error in a change of substrate of 0.63 eV, against a bar of 0.40 and 1.31 for predicting no change", "least_change_taken_as_resolved": "0.65 eV"}, "hole barrier": {"bar": "missed, with an error in a change of substrate of 0.80 eV, against a bar of 0.40 and 1.71 for predicting no change", "least_change_taken_as_resolved": "0.8 eV"}}, "failed": {"a barrier's change between two metals on one substrate": "an error of 0.44 eV, against a bar of 0.40 and 0.38 for predicting no change", "work of separation": "an error in a change of 1.04 J/m², against a bar of 0.45 and 0.54 for predicting no change"}}, "known_limit": "Against measurements of liquid metals on crystals with a gap, this method's works of separation did worse than predicting no change. They are those of ideal, clean faces, and can be many times the measured ones, above all on diamond, SiC and nitrides. Our DFT code often warns that a k-mesh, which is shifted off Γ, lacks the crystal's symmetry. For 107 bulk crystals with that warning, the HSE06 gaps were within 0.1 eV of VASP's. Its effect on the slabs is untested.", "warnings": ["Nothing tests how far the two crystals would react in time, or whether this interface could be grown. Other faces, endings or oxygen contents can give very different values."], "caution": "Some of these results are doubtful; see the notes after them.", "substrate": {"formula": "GaSb", "space_group": "F-43m", "lattice_lengths_A": [6.11, 6.11, 6.11], "face": "(110)", "cells_in_the_ending": 1, "outer_planes_before_relaxing": "GaSb, GaSb at 2.2 Å", "on_the_relaxed_bare_face": "each element's outermost atom lies at a depth of 0.0 Å for Sb and 0.8 Å for Ga", "hse06_gap_eV": 0.61, "r2scan_rvv10_gap_without_spin_orbit_coupling_eV": 0.49, "spin_orbit_coupling_included": true, "bare_ionisation_energy_eV": 4.56, "bare_electron_affinity_eV": 3.95}, "film": {"formula": "TiTc", "space_group": "Pm-3m", "lattice_lengths_A": [3.088, 3.088, 3.088], "face": "(110)", "cells_in_the_ending": 1, "outer_planes_before_relaxing": "TiTc, TiTc at 2.2 Å", "on_the_relaxed_bare_face": "each element's outermost atom lies at a depth of 0.0 Å for Tc and 0.1 Å for Ti", "note": "The lattice lengths are the unstrained crystal's, and the bare levels the strained film's.", "bare_work_function_eV": 4.65}, "fit": "2 cells of TiTc(110) on 1 of GaSb(110), with [1-10] along [1-10], in 26.4 Å² and 46 atoms; the film is strained by −1.1% and −1.1% in the plane and +1.4% along its normal", "values": {"electron_barrier_eV": 0.35, "hole_barrier_eV": 0.26, "work_of_separation_J_per_m2": 2.64, "shortest_distance_across_A": 2.5, "interface_dipole_eV": 0.35}, "standard_errors": {}, "definitions": {"electron_barrier_eV": "The substrate's conduction edge less the Fermi level.", "hole_barrier_eV": "The Fermi level less the substrate's valence edge.", "work_of_separation_J_per_m2": "The energy to part the interface into two relaxed slabs, with the film still strained.", "shortest_distance_across_A": "The shortest distance between an atom of the substrate and one of the film.", "interface_dipole_eV": "How far joining raises the film's levels against the substrate's, from where a common vacuum level puts them."}, "search": ["the learned potential PET-MAD, with D3's dispersion, relaxed 32 placings, and has a work of separation of 2.82 J/m² for this one", "GaSb ends, before relaxing and in one cell of its face, in GaSb, GaSb at 2.2 Å", "TiTc ends, before relaxing and in one cell of its face, in TiTc, TiTc at 2.2 Å"], "other_endings": [], "bonding": "shortest distance across 2.50 Å (Tc–Ga, the film's atom first); contacts within 1.17 times their covalent radii and 0.7 Å of both atoms' shortest: Tc–Ga 7.6 per nm² at 2.50–2.52 Å, Tc–Sb 7.6 per nm² at 2.63–2.65 Å, Ti–Ga 3.8 per nm² at 2.82 Å, Ti–Sb 7.6 per nm² at 2.95–3.17 Å", "structure": {"cell_A": [[4.32, 0.0, 0.0], [0.0, 6.11, 0.0], [0.0, 0.0, 50.4]], "symbols": "Ga Sb Ga Sb Ga Sb Ga Sb Ga Sb Ga Sb Ga Sb Ga Sb Ga Sb Ga Sb Ga Sb Ti Tc Ti Tc Ti Tc Ti Tc Ti Tc Ti Tc Ti Tc Ti Tc Ti Tc Ti Tc Ti Tc Ti Tc", "substrate_atoms": 22, "positions_from_the_learned_potential_A": [[4.31, 0.46, 8.43], [2.15, 1.74, 7.65], [2.16, 3.03, 9.98], [0.0, 4.57, 10.11], [0.0, 0.01, 12.26], [2.16, 1.55, 12.22], [2.16, 3.05, 14.4], [0.0, 4.58, 14.4], [0.0, 0.0, 16.56], [2.16, 1.53, 16.56], [2.16, 3.05, 18.72], [0.0, 4.58, 18.72], [0.0, 0.0, 20.88], [2.16, 1.53, 20.88], [2.16, 3.05, 23.04], [0.0, 4.58, 23.04], [0.03, 0.0, 25.21], [2.18, 1.5, 25.18], [2.1, 3.05, 27.28], [4.28, 4.62, 27.38], [1.1, 5.08, 29.79], [1.46, 1.97, 29.63], [1.35, 5.05, 42.7], [3.5, 0.47, 42.75], [3.5, 5.06, 40.57], [1.35, 0.48, 40.6], [1.35, 5.06, 38.39], [3.51, 0.48, 38.4], [3.5, 5.06, 36.2], [1.34, 0.48, 36.2], [1.33, 5.07, 34.02], [3.5, 0.48, 33.98], [3.46, 5.06, 31.89], [1.35, 0.47, 31.77], [1.35, 2.0, 42.7], [3.5, 3.53, 42.75], [3.5, 2.01, 40.57], [1.35, 3.53, 40.6], [1.35, 2.01, 38.39], [3.51, 3.53, 38.4], [3.51, 2.01, 36.19], [1.34, 3.53, 36.2], [1.35, 2.01, 33.98], [3.5, 3.54, 33.98], [3.53, 2.01, 31.8], [1.34, 3.55, 31.76]], "relaxed_positions_A": [[4.31, 0.46, 8.43], [2.15, 1.74, 7.65], [2.16, 3.03, 9.98], [0.0, 4.57, 10.11], [0.0, 0.01, 12.26], [2.16, 1.55, 12.22], [2.16, 3.05, 14.4], [0.0, 4.58, 14.4], [0.0, 0.0, 16.56], [2.16, 1.53, 16.56], [2.16, 3.05, 18.72], [0.0, 4.58, 18.72], [0.0, 0.0, 20.88], [2.16, 1.53, 20.88], [2.16, 3.05, 23.04], [0.0, 4.58, 23.04], [0.04, -0.01, 25.2], [2.2, 1.5, 25.17], [2.14, 3.05, 27.27], [4.32, 4.62, 27.39], [0.96, 5.12, 29.82], [1.53, 1.97, 29.65], [1.33, 5.06, 42.72], [3.49, 0.48, 42.77], [3.49, 5.07, 40.59], [1.33, 0.49, 40.61], [1.33, 5.07, 38.41], [3.49, 0.49, 38.41], [3.49, 5.07, 36.22], [1.33, 0.49, 36.23], [1.31, 5.07, 34.05], [3.49, 0.5, 34.0], [3.43, 5.07, 31.95], [1.33, 0.48, 31.81], [1.33, 2.01, 42.72], [3.49, 3.54, 42.77], [3.49, 2.02, 40.59], [1.33, 3.54, 40.61], [1.33, 2.02, 38.41], [3.49, 3.54, 38.41], [3.49, 2.02, 36.22], [1.33, 3.54, 36.22], [1.33, 2.02, 34.02], [3.48, 3.54, 34.0], [3.54, 2.03, 31.81], [1.33, 3.55, 31.77]], "largest_force_eV_per_A": 0.046}, "notes_on_the_results": {"warnings": ["The joined cell has rearranged, moving an atom of Ga in GaSb by 1.4 Å, and another search could end elsewhere."]}, "run_times": ["structure search with the learned potential PET-MAD and D3 (46 atoms): 93 s on 16 vCPUs (Intel Xeon).", "r²SCAN+rVV10 potentials and edges of a bulk crystal in our DFT code (2 atoms): 4 s on 16 vCPUs (AMD EPYC).", "HSE06 band edges of a bulk crystal in our DFT code (2 atoms): 8 s on 16 vCPUs (AMD EPYC).", "r²SCAN+rVV10 relaxation of a slab in our DFT code, 3 runs (22 to 46 atoms): 27 to 107 s each on 16 vCPUs (AMD EPYC, Intel Xeon).", "r²SCAN+rVV10 single point of a slab in our DFT code, 3 runs (22 to 46 atoms): 26 to 291 s each on 16 vCPUs (AMD EPYC, Intel Xeon)."]}